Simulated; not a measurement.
{"material": "I-42d ZnCN₂(110) on P2₁/c LaVO₄(011)", "family": "junctions of semiconductors and insulators", "design": {"substrate": "LaVO4", "film": "ZnCN2", "fit": 1}, "method": "One abrupt interface between two stoichiometric slabs in vacuum, at 0 K, with the film strained to the substrate. Indices are on the axes of each space group's standard setting. Each crystal was relaxed beforehand in r²SCAN+rVV10 in VASP. The learned potential PET-MAD ranked its faces and endings, and with D3 chose the arrangement, and but for magnetic metals and some other magnets set the film's thinning and inner displacements and each slab's far face, which DFT holds as they are. r²SCAN+rVV10 in our DFT code (PAW, 480 eV, dipole correction) relaxed up to 6 Å on each side of the interface, and the same atoms of each slab alone, for up to three pairs of endings. The values are those of the pair with the highest work of separation less the cost of its two cuts, which is the potential's less what the bare slabs gain in DFT. Band edges are those of the unstrained bulk crystals in HSE06, plus any spin–orbit shift from r²SCAN in VASP, lined up by the atoms' potentials in each slab's middle, and followed to the interface along any field there.", "check_against_measurements": {"summary": "The valence offsets were compared with published measurements on 103 pairs, whatever face was measured, and the conduction offsets on 40, many of them derived from measured gaps. They were 0.91 and 0.93 eV off (root mean square). Half of the valence offsets were within 0.38 eV, but 19 missed by over 1 eV, and the worst by 3.9 eV. Sorted afterwards, those with a face that is said to be made neutral by a partly filled plane, or with a warning of a field, did no better than predicting no change, and those with a gap of over 6 eV were about 1.2 eV off. The work and the dipole are unchecked. About a fifth of the library was added after this comparison: most of its magnets, ordered alloys and semimetals, every crystal of over 24 atoms, and those with Pr, Nd or a noble gas.", "properties": {"valence offset": {"bar": "missed, with a mean error in a change of 0.92 eV, against a bar of 0.35 and 1.76 for predicting no change", "least_change_taken_as_resolved": "0.95 eV"}, "conduction offset": {"bar": "missed, with a mean error in a change of 0.70 eV, against a bar of 0.35 and 1.42 for predicting no change", "least_change_taken_as_resolved": "0.95 eV"}}}, "known_limit": "Our DFT code often warns that a k-mesh, which is shifted off Γ, lacks the crystal's symmetry. For 107 bulk crystals with that warning, the HSE06 gaps were within 0.1 eV of VASP's. Its effect on the slabs is untested.", "warnings": ["Nothing tests how far the two crystals would react in time, or whether this interface could be grown. Other faces, endings or oxygen contents can give very different values."], "substrate": {"formula": "LaVO4", "space_group": "P2_1/c", "lattice_lengths_A": [6.707, 7.258, 8.361], "face": "(011)", "cells_in_the_ending": 1, "outer_planes_before_relaxing": "O, O at 0.7 Å, LaV at 1.1 Å, O₃ at 1.8 Å", "on_the_relaxed_bare_face": "each element's outermost atom lies at a depth of 0.0 Å for O, 1.1 Å for V and 1.2 Å for La", "hse06_gap_eV": 5.12, "r2scan_rvv10_gap_without_spin_orbit_coupling_eV": 3.9, "spin_orbit_coupling_included": true, "bare_ionisation_energy_eV": 8.2, "bare_electron_affinity_eV": 3.08}, "film": {"formula": "ZnCN2", "space_group": "I-42d", "lattice_lengths_A": [8.693, 8.693, 5.449], "face": "(110)", "cells_in_the_ending": 1, "outer_planes_before_relaxing": "N, ZnC at 0.5 Å, N₂ at 0.8 Å, ZnC at 1.1 Å", "on_the_relaxed_bare_face": "each element's outermost atom lies at a depth of 0.0 Å for N, 0.3 Å for C and 0.9 Å for Zn", "note": "The lattice lengths are the unstrained crystal's, and the bare levels the strained film's.", "hse06_gap_eV": 4.92, "r2scan_rvv10_gap_without_spin_orbit_coupling_eV": 3.79, "spin_orbit_coupling_included": true, "bare_ionisation_energy_eV": 7.43, "bare_electron_affinity_eV": 2.51}, "fit": "2 cells of ZnCN₂(110) on 1 of LaVO₄(011), with [1-11] along [100], in 66.6 Å² and 192 atoms; the film is strained by +2.2% and −2.7% in the plane and −0.6% along its normal", "values": {"valence_offset_eV": 1.08, "conduction_offset_eV": 0.88, "work_of_separation_J_per_m2": 0.57, "shortest_distance_across_A": 1.98, "interface_dipole_eV": 0.31, "alignment": "staggered (type II), with the lower conduction edge in LaVO₄ and the higher valence edge in ZnCN₂"}, "standard_errors": {}, "definitions": {"valence_offset_eV": "The film's valence edge less the substrate's.", "conduction_offset_eV": "The film's conduction edge less the substrate's.", "work_of_separation_J_per_m2": "The energy to part the interface into two relaxed slabs, with the film still strained.", "shortest_distance_across_A": "The shortest distance between an atom of the substrate and one of the film.", "interface_dipole_eV": "How far joining raises the film's levels against the substrate's, from where a common vacuum level puts them."}, "search": ["the learned potential PET-MAD, with D3's dispersion, relaxed 32 placings, and has a work of separation of 0.55 J/m² for this one", "LaVO₄ ends, before relaxing and in one cell of its face, in O, O at 0.7 Å, LaV at 1.1 Å, O₃ at 1.8 Å", "ZnCN₂ ends, before relaxing and in one cell of its face, in N, ZnC at 0.5 Å, N₂ at 0.8 Å, ZnC at 1.1 Å"], "other_endings": [], "bonding": "shortest distance across 1.98 Å (Zn–O, the film's atom first); contacts within 1.17 times their covalent radii and 0.7 Å of both atoms' shortest: Zn–O 1.5 per nm² at 1.98 Å, N–La 1.5 per nm² at 2.64 Å", "structure": {"cell_A": [[6.707, 0.0, 0.0], [-1.813, 9.931, 0.0], [0.0, 0.0, 51.84]], "symbols": "O O La V O O O O O O La V V La O O O O O O V La O O O O La V O O O O O O La V V La O O O O O O V La O O O O La V O O O O O O La V V La O O O O O O V La O O O O La V O O O O O O La V V La O O O O O O V La O O N C Zn N N Zn C N N C Zn N N Zn C N N C Zn N N Zn C N N C Zn N N Zn C N N C Zn N N Zn C N N C Zn N N Zn C N N C Zn N N Zn C N N C Zn N N Zn C N N C Zn N N Zn C N N C Zn N N Zn C N N C Zn N N Zn C N N C Zn N N Zn C N", "substrate_atoms": 96, "positions_from_the_learned_potential_A": [[0.64, 1.72, 6.69], [2.99, 0.13, 7.44], [5.26, 1.49, 7.92], [1.87, 1.36, 7.81], [-1.02, 7.63, 8.29], [2.96, 2.65, 8.24], [5.48, 3.84, 8.58], [3.33, 9.19, 8.72], [0.9, 0.81, 9.11], [1.02, 5.6, 9.09], [1.1, 8.12, 9.29], [4.45, 8.04, 9.34], [-0.14, 4.51, 9.72], [3.18, 4.39, 9.95], [3.33, 6.78, 9.69], [5.24, 1.68, 10.28], [0.91, 3.37, 10.43], [-1.47, 8.53, 10.79], [3.05, 0.03, 10.97], [5.47, 5.19, 10.86], [4.16, 1.21, 11.49], [0.79, 1.09, 11.5], [0.9, 7.2, 11.57], [3.2, 2.58, 11.86], [2.92, 5.33, 12.3], [5.28, 0.72, 12.67], [5.34, 6.8, 12.71], [1.95, 6.65, 12.78], [0.66, 2.81, 13.31], [3.11, 7.8, 13.33], [-1.0, 9.21, 13.44], [5.11, 4.58, 13.79], [0.87, 6.11, 13.98], [2.85, 1.0, 14.14], [2.89, 3.5, 14.26], [-0.5, 3.43, 14.42], [-0.04, 9.77, 14.76], [3.27, 9.7, 14.92], [5.13, 2.28, 15.03], [5.29, 7.09, 15.19], [1.05, 8.62, 15.39], [0.45, 3.99, 15.73], [3.06, 5.4, 15.84], [0.61, 0.47, 15.87], [4.22, 6.55, 16.39], [0.83, 6.4, 16.47], [2.66, 2.57, 16.55], [3.26, 7.9, 16.86], [4.71, 0.67, 17.27], [5.31, 6.0, 17.58], [0.44, 2.18, 17.66], [3.76, 2.02, 17.74], [0.66, 8.11, 18.26], [4.92, 3.17, 18.29], [0.82, 4.59, 18.4], [-1.6, 9.89, 18.74], [2.68, 1.49, 18.93], [2.85, 6.3, 19.09], [2.89, 8.8, 19.21], [-0.5, 8.74, 19.37], [1.77, 5.14, 19.71], [5.09, 5.08, 19.87], [5.13, 7.58, 19.99], [0.4, 2.46, 20.15], [2.86, 4.0, 20.34], [0.45, 9.29, 20.69], [4.87, 0.78, 20.8], [0.61, 5.77, 20.82], [6.02, 1.93, 21.34], [2.62, 1.77, 21.44], [2.69, 7.89, 21.47], [5.03, 3.25, 21.81], [4.77, 6.01, 22.25], [0.34, 1.38, 22.56], [0.48, 7.5, 22.61], [3.81, 7.38, 22.66], [2.46, 3.38, 23.28], [4.92, 8.55, 23.22], [2.72, 0.01, 23.32], [0.31, 5.21, 23.67], [2.74, 6.88, 23.85], [4.6, 1.79, 24.38], [4.73, 4.19, 24.12], [1.34, 4.07, 24.41], [3.48, 0.54, 24.77], [0.08, 0.53, 24.91], [0.16, 3.01, 25.05], [0.4, 7.71, 25.01], [2.76, 9.35, 25.46], [2.4, 4.75, 25.57], [4.96, 5.92, 25.77], [2.24, 0.99, 25.8], [-0.68, 7.2, 26.21], [2.67, 7.09, 26.28], [4.94, 8.45, 26.54], [0.45, 6.85, 27.47], [1.79, 9.65, 45.15], [0.97, 8.81, 44.95], [5.05, 8.57, 44.37], [0.09, 7.94, 44.77], [6.56, 0.54, 44.44], [4.61, 1.11, 44.34], [0.64, 1.41, 44.11], [1.36, 2.31, 43.7], [4.26, 1.03, 42.28], [2.17, 9.84, 41.9], [3.64, 7.61, 41.7], [1.95, 8.68, 41.56], [-1.4, 8.65, 41.47], [0.34, 7.61, 41.22], [-1.22, 9.81, 41.11], [0.84, 1.0, 40.7], [4.7, 2.31, 39.23], [3.91, 1.47, 38.83], [1.16, 1.17, 38.71], [3.08, 0.63, 38.49], [3.39, 8.08, 38.42], [1.48, 8.62, 38.2], [4.22, 8.91, 38.08], [-1.69, 9.76, 37.68], [1.29, 8.46, 36.19], [5.21, 2.39, 35.8], [-0.03, 0.18, 35.68], [4.94, 1.24, 35.45], [1.59, 1.24, 35.35], [3.32, 0.18, 35.12], [1.85, 2.39, 35.0], [4.65, 8.46, 34.61], [1.66, 9.81, 33.15], [0.92, 8.91, 32.78], [4.92, 8.64, 32.63], [0.12, 8.05, 32.47], [6.51, 0.64, 32.3], [4.59, 1.1, 32.14], [0.61, 1.5, 31.95], [1.35, 2.39, 31.55], [4.18, 1.01, 30.15], [2.2, 9.85, 29.65], [3.81, 7.67, 29.68], [2.08, 8.7, 29.22], [-1.28, 8.74, 29.47], [0.36, 7.69, 29.26], [-1.23, 9.91, 29.03], [0.66, 1.08, 28.59], [-0.66, 4.68, 45.15], [5.23, 3.85, 44.95], [2.61, 3.61, 44.37], [4.35, 2.97, 44.77], [2.3, 5.51, 44.44], [0.35, 6.07, 44.34], [3.09, 6.38, 44.11], [3.8, 7.27, 43.7], [0.0, 6.0, 42.28], [-0.28, 4.87, 41.9], [1.19, 2.65, 41.7], [-0.5, 3.72, 41.56], [2.86, 3.69, 41.47], [4.6, 2.64, 41.22], [3.04, 4.84, 41.11], [3.29, 5.97, 40.7], [0.44, 7.28, 39.23], [-0.35, 6.43, 38.83], [3.61, 6.13, 38.71], [5.52, 5.6, 38.49], [0.94, 3.12, 38.42], [5.74, 3.65, 38.2], [1.78, 3.95, 38.08], [2.57, 4.79, 37.68], [5.55, 3.49, 36.19], [0.95, 7.35, 35.8], [2.42, 5.14, 35.68], [0.68, 6.21, 35.45], [4.04, 6.21, 35.35], [-0.94, 5.14, 35.12], [4.3, 7.35, 35.0], [2.2, 3.49, 34.61], [-0.81, 4.78, 33.13], [5.17, 3.94, 32.64], [2.44, 3.63, 32.62], [4.38, 3.12, 32.15], [2.25, 5.58, 32.37], [0.33, 6.12, 32.2], [3.04, 6.45, 32.05], [3.78, 7.34, 31.68], [-0.01, 6.02, 30.24], [-0.31, 4.92, 29.81], [1.19, 2.7, 29.46], [-0.55, 3.78, 29.43], [2.82, 3.77, 29.2], [4.47, 2.88, 29.75], [3.06, 4.95, 28.91], [3.33, 6.09, 28.61]], "relaxed_positions_A": [[0.64, 1.72, 6.69], [2.99, 0.13, 7.44], [5.26, 1.49, 7.92], [1.87, 1.36, 7.81], [-1.02, 7.63, 8.29], [2.96, 2.65, 8.24], [5.48, 3.84, 8.58], [3.33, 9.19, 8.72], [0.9, 0.81, 9.11], [1.02, 5.6, 9.09], [1.1, 8.12, 9.29], [4.45, 8.04, 9.34], [-0.14, 4.51, 9.72], [3.18, 4.39, 9.95], [3.33, 6.78, 9.69], [5.24, 1.68, 10.28], [0.91, 3.37, 10.43], [-1.47, 8.53, 10.79], [3.05, 0.03, 10.97], [5.47, 5.19, 10.86], [4.16, 1.21, 11.49], [0.79, 1.09, 11.5], [0.9, 7.2, 11.57], [3.2, 2.58, 11.86], [2.92, 5.33, 12.3], [5.28, 0.72, 12.67], [5.34, 6.8, 12.71], [1.95, 6.65, 12.78], [0.66, 2.81, 13.31], [3.11, 7.8, 13.33], [-1.0, 9.21, 13.44], [5.11, 4.58, 13.79], [0.87, 6.11, 13.98], [2.85, 1.0, 14.14], [2.89, 3.5, 14.26], [-0.5, 3.43, 14.42], [-0.04, 9.77, 14.76], [3.27, 9.7, 14.92], [5.13, 2.28, 15.03], [5.29, 7.09, 15.19], [1.05, 8.62, 15.39], [0.45, 3.99, 15.73], [3.06, 5.4, 15.84], [0.61, 0.47, 15.87], [4.22, 6.55, 16.39], [0.83, 6.4, 16.47], [2.66, 2.57, 16.55], [3.26, 7.9, 16.86], [4.71, 0.67, 17.27], [5.31, 6.0, 17.58], [0.44, 2.18, 17.66], [3.76, 2.02, 17.74], [0.66, 8.11, 18.26], [4.92, 3.17, 18.29], [0.82, 4.59, 18.4], [-1.6, 9.89, 18.74], [2.68, 1.49, 18.93], [2.85, 6.3, 19.09], [2.89, 8.8, 19.21], [-0.5, 8.74, 19.37], [1.77, 5.14, 19.71], [5.09, 5.08, 19.87], [5.13, 7.58, 19.99], [0.4, 2.46, 20.15], [2.86, 4.0, 20.34], [0.45, 9.29, 20.69], [4.87, 0.78, 20.8], [0.61, 5.77, 20.82], [6.02, 1.92, 21.34], [2.62, 1.77, 21.44], [2.69, 7.87, 21.47], [5.05, 3.25, 21.82], [4.77, 6.0, 22.25], [0.35, 1.38, 22.56], [0.48, 7.49, 22.61], [3.81, 7.37, 22.65], [2.47, 3.38, 23.3], [4.93, 8.54, 23.22], [2.74, 0.01, 23.33], [0.32, 5.21, 23.69], [2.74, 6.87, 23.86], [4.61, 1.79, 24.4], [4.75, 4.19, 24.12], [1.35, 4.07, 24.43], [3.5, 0.53, 24.78], [0.11, 0.51, 24.89], [0.18, 2.99, 25.05], [0.41, 7.73, 25.03], [2.79, 9.33, 25.45], [2.39, 4.75, 25.6], [4.98, 5.94, 25.77], [2.26, 0.96, 25.81], [-0.66, 7.2, 26.24], [2.7, 7.08, 26.28], [4.97, 8.44, 26.59], [0.48, 6.83, 27.48], [1.82, 9.67, 45.2], [1.0, 8.83, 45.0], [5.08, 8.59, 44.42], [0.12, 7.96, 44.82], [6.59, 0.56, 44.49], [4.65, 1.12, 44.39], [0.67, 1.43, 44.16], [1.39, 2.33, 43.75], [4.3, 1.05, 42.33], [2.2, 9.86, 41.95], [3.67, 7.63, 41.76], [1.98, 8.7, 41.61], [-1.36, 8.67, 41.52], [0.38, 7.62, 41.27], [-1.18, 9.83, 41.16], [0.87, 1.02, 40.75], [4.74, 2.33, 39.28], [3.94, 1.48, 38.88], [1.19, 1.18, 38.76], [3.11, 0.65, 38.54], [3.42, 8.1, 38.47], [1.51, 8.63, 38.25], [4.26, 8.93, 38.13], [-1.66, 9.78, 37.73], [1.32, 8.48, 36.24], [5.24, 2.4, 35.85], [0.0, 0.19, 35.73], [4.97, 1.26, 35.51], [1.62, 1.26, 35.4], [3.36, 0.19, 35.18], [1.89, 2.4, 35.05], [4.68, 8.47, 34.66], [1.7, 9.82, 33.19], [0.95, 8.93, 32.82], [4.94, 8.66, 32.66], [0.15, 8.07, 32.51], [6.53, 0.67, 32.35], [4.61, 1.14, 32.16], [0.62, 1.53, 31.99], [1.37, 2.4, 31.58], [4.2, 1.02, 30.17], [2.2, 9.84, 29.7], [3.83, 7.68, 29.71], [2.07, 8.69, 29.31], [-1.27, 8.75, 29.5], [0.35, 7.68, 29.26], [-1.22, 9.92, 29.06], [0.66, 1.1, 28.61], [-0.63, 4.7, 45.2], [5.26, 3.87, 45.0], [2.64, 3.62, 44.42], [4.38, 2.99, 44.82], [2.33, 5.53, 44.49], [0.39, 6.09, 44.39], [3.12, 6.4, 44.16], [3.84, 7.29, 43.75], [0.04, 6.01, 42.33], [-0.25, 4.89, 41.95], [1.23, 2.66, 41.76], [-0.46, 3.74, 41.61], [2.9, 3.71, 41.52], [4.64, 2.66, 41.27], [3.08, 4.86, 41.16], [3.32, 5.98, 40.75], [0.48, 7.3, 39.28], [-0.32, 6.45, 38.88], [3.64, 6.15, 38.76], [5.55, 5.62, 38.54], [0.98, 3.13, 38.47], [5.77, 3.67, 38.25], [1.81, 3.96, 38.13], [2.6, 4.81, 37.73], [5.58, 3.51, 36.24], [0.98, 7.37, 35.85], [2.45, 5.16, 35.73], [0.72, 6.23, 35.51], [4.07, 6.23, 35.4], [-0.9, 5.16, 35.18], [4.33, 7.37, 35.05], [2.23, 3.51, 34.66], [-0.78, 4.79, 33.19], [5.18, 3.95, 32.73], [2.45, 3.65, 32.65], [4.38, 3.13, 32.28], [2.26, 5.6, 32.42], [0.34, 6.13, 32.24], [3.06, 6.47, 32.09], [3.81, 7.35, 31.71], [-0.02, 6.02, 30.28], [-0.32, 4.92, 29.84], [1.21, 2.71, 29.48], [-0.54, 3.78, 29.45], [2.85, 3.77, 29.19], [4.51, 2.84, 29.62], [3.08, 4.96, 28.92], [3.38, 6.09, 28.63]], "largest_force_eV_per_A": 0.107}, "run_times": ["structure search with the learned potential PET-MAD and D3 (192 atoms): 789 s on 16 vCPUs (AMD EPYC).", "r²SCAN+rVV10 potentials and edges of a bulk crystal in our DFT code, 2 runs (16 to 24 atoms): 10 to 20 s each on 16 vCPUs (AMD EPYC).", "HSE06 band edges of a bulk crystal in our DFT code (24 atoms): 9 s on 60 vCPUs (AMD EPYC).", "HSE06 band edges of a bulk crystal in our DFT code (16 atoms): 15 s on 16 vCPUs (AMD EPYC).", "r²SCAN+rVV10 relaxation of a slab in our DFT code, 3 runs (96 to 192 atoms): 64 to 1,215 s each on 16 vCPUs (AMD EPYC, Intel Xeon).", "r²SCAN+rVV10 single point of a slab in our DFT code, 3 runs (96 to 192 atoms): 38 to 165 s each on 16 vCPUs (Intel Xeon)."]}